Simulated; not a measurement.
{"material": "R-3m Th₃N₄(0001) on Ibam SiSe₂(100)", "family": "junctions of semiconductors and insulators", "design": {"substrate": "SiSe2", "film": "Th3N4", "fit": 1}, "method": "One abrupt interface between two stoichiometric slabs in vacuum, at 0 K, with the film strained to the substrate. Indices are on the axes of each space group's standard setting. Each crystal was relaxed beforehand in r²SCAN+rVV10 in VASP. The learned potential PET-MAD ranked its faces and endings, and with D3 chose the arrangement, and but for magnetic metals and some other magnets set the film's thinning and inner displacements and each slab's far face, which DFT holds as they are. r²SCAN+rVV10 in our DFT code (PAW, 480 eV, dipole correction) relaxed up to 6 Å on each side of the interface, and the same atoms of each slab alone, for up to three pairs of endings. The values are those of the pair with the highest work of separation less the cost of its two cuts, which is the potential's less what the bare slabs gain in DFT. Band edges are those of the unstrained bulk crystals in HSE06, plus any spin–orbit shift from r²SCAN in VASP, lined up by the atoms' potentials in each slab's middle, and followed to the interface along any field there.", "check_against_measurements": {"summary": "The valence offsets were compared with published measurements on 103 pairs, whatever face was measured, and the conduction offsets on 40, many of them derived from measured gaps. They were 0.91 and 0.93 eV off (root mean square). Half of the valence offsets were within 0.38 eV, but 19 missed by over 1 eV, and the worst by 3.9 eV. Sorted afterwards, those with a face that is said to be made neutral by a partly filled plane, or with a warning of a field, did no better than predicting no change, and those with a gap of over 6 eV were about 1.2 eV off. The work and the dipole are unchecked. About a fifth of the library was added after this comparison: most of its magnets, ordered alloys and semimetals, every crystal of over 24 atoms, and those with Pr, Nd or a noble gas.", "properties": {"valence offset": {"bar": "missed, with a mean error in a change of 0.92 eV, against a bar of 0.35 and 1.76 for predicting no change", "least_change_taken_as_resolved": "0.95 eV"}, "conduction offset": {"bar": "missed, with a mean error in a change of 0.70 eV, against a bar of 0.35 and 1.42 for predicting no change", "least_change_taken_as_resolved": "0.95 eV"}}}, "known_limit": "Our DFT code often warns that a k-mesh, which is shifted off Γ, lacks the crystal's symmetry. For 107 bulk crystals with that warning, the HSE06 gaps were within 0.1 eV of VASP's. Its effect on the slabs is untested.", "warnings": ["Nothing tests how far the two crystals would react in time, or whether this interface could be grown. Other faces, endings or oxygen contents can give very different values."], "substrate": {"formula": "SiSe2", "space_group": "Ibam", "lattice_lengths_A": [6.008, 9.642, 5.851], "face": "(100)", "cells_in_the_ending": 1, "outer_planes_before_relaxing": "Se₂, Si₂ at 1.3 Å, Se₂ at 2.6 Å", "on_the_relaxed_bare_face": "each element's outermost atom lies at a depth of 0.0 Å for Se and 1.3 Å for Si", "hse06_gap_eV": 2.66, "r2scan_rvv10_gap_without_spin_orbit_coupling_eV": 2.04, "spin_orbit_coupling_included": true, "bare_ionisation_energy_eV": 6.21, "bare_electron_affinity_eV": 3.55}, "film": {"formula": "Th3N4", "space_group": "R-3m", "lattice_lengths_A": [3.872, 3.872, 27.299], "face": "(0001)", "cells_in_the_ending": 1, "outer_planes_before_relaxing": "N, Th at 0.6 Å, N at 2.4 Å", "on_the_relaxed_bare_face": "each element's outermost atom lies at a depth of 0.0 Å for N and 0.6 Å for Th", "note": "The lattice lengths are the unstrained crystal's, and the bare levels the strained film's.", "hse06_gap_eV": 2.23, "r2scan_rvv10_gap_without_spin_orbit_coupling_eV": 1.74, "spin_orbit_coupling_included": true, "bare_ionisation_energy_eV": 4.94, "bare_electron_affinity_eV": 2.71}, "fit": "9 cells of Th₃N₄(0001) on 2 of SiSe₂(100), with [11-20] along [01-1], in 112.8 Å² and 198 atoms; the film is strained by +0.7% and −4.2% in the plane and +1.9% along its normal", "values": {"valence_offset_eV": 1.53, "conduction_offset_eV": 1.11, "work_of_separation_J_per_m2": 0.21, "shortest_distance_across_A": 3.3, "interface_dipole_eV": 0.26, "alignment": "staggered (type II), with the lower conduction edge in SiSe₂ and the higher valence edge in Th₃N₄"}, "standard_errors": {}, "definitions": {"valence_offset_eV": "The film's valence edge less the substrate's.", "conduction_offset_eV": "The film's conduction edge less the substrate's.", "work_of_separation_J_per_m2": "The energy to part the interface into two relaxed slabs, with the film still strained.", "shortest_distance_across_A": "The shortest distance between an atom of the substrate and one of the film.", "interface_dipole_eV": "How far joining raises the film's levels against the substrate's, from where a common vacuum level puts them."}, "search": ["the learned potential PET-MAD, with D3's dispersion, relaxed 32 placings, and has a work of separation of 0.24 J/m² for this one", "SiSe₂ ends, before relaxing and in one cell of its face, in Se₂, Si₂ at 1.3 Å, Se₂ at 2.6 Å", "Th₃N₄ ends, before relaxing and in one cell of its face, in N, Th at 0.6 Å, N at 2.4 Å"], "other_endings": [], "bonding": "shortest distance across 3.30 Å (N–Se, the film's atom first); contacts within 1.17 times their covalent radii and 0.7 Å of both atoms' shortest: Th–Se 3.5 per nm² at 3.51–3.73 Å", "structure": {"cell_A": [[5.851, 9.642, 0.0], [-5.851, 9.642, 0.0], [0.0, 0.0, 50.4]], "symbols": "Se Se Si Si Se Se Se Se Si Si Se Se Se Se Si Si Se Se Se Se Si Si Se Se Se Se Si Si Se Se Se Se Si Si Se Se Se Se Si Si Se Se Se Se Si Si Se Se Se Se Si Si Se Se Se Se Si Si Se Se Se Se Si Si Se Se Se Se Si Si Se Se N Th N Th N Th N N Th N Th N Th N N Th N Th N Th N N Th N Th N Th N N Th N Th N Th N N Th N Th N Th N N Th N Th N Th N N Th N Th N Th N N Th N Th N Th N N Th N Th N Th N N Th N Th N Th N N Th N Th N Th N N Th N Th N Th N N Th N Th N Th N N Th N Th N Th N N Th N Th N Th N N Th N Th N Th N N Th N Th N Th N", "substrate_atoms": 72, "positions_from_the_learned_potential_A": [[0.01, 13.26, 6.61], [2.93, 6.03, 6.63], [-1.45, 14.46, 7.88], [1.47, 4.81, 7.88], [0.01, 15.67, 9.14], [-2.91, 13.22, 9.13], [2.92, 8.45, 9.68], [-0.0, 10.83, 9.68], [-4.39, 9.64, 10.96], [-1.46, 9.64, 10.96], [-2.93, 10.84, 12.24], [0.0, 8.45, 12.24], [-0.0, 3.62, 12.68], [2.93, 6.02, 12.68], [-1.46, 14.46, 13.96], [1.46, 4.82, 13.96], [0.0, 6.02, 15.24], [-2.93, 13.27, 15.24], [2.93, 8.45, 15.68], [-0.0, 1.2, 15.68], [-4.39, 9.64, 16.96], [-1.46, 9.64, 16.96], [-2.93, 10.84, 18.25], [0.0, 8.45, 18.25], [-0.0, 3.62, 18.69], [2.93, 6.02, 18.69], [-1.46, 14.46, 19.95], [1.46, 4.82, 19.96], [0.0, 6.0, 21.26], [-2.92, 13.28, 21.26], [2.73, 8.46, 21.83], [0.01, 1.04, 21.56], [-4.38, 9.56, 22.9], [-1.47, 9.86, 23.15], [-3.16, 10.98, 24.24], [0.01, 8.83, 24.58], [0.01, 3.61, 6.61], [-2.92, 6.03, 6.63], [-1.45, 4.81, 7.88], [1.47, 14.45, 7.88], [0.01, 6.03, 9.14], [2.94, 13.22, 9.13], [-2.93, 8.45, 9.68], [-0.0, 1.19, 9.68], [1.46, 9.64, 10.96], [4.39, 9.64, 10.96], [2.93, 10.84, 12.24], [0.0, 18.09, 12.24], [0.0, 13.27, 12.68], [-2.93, 6.02, 12.68], [-1.46, 4.82, 13.96], [1.46, 14.46, 13.96], [-0.0, 15.66, 15.24], [2.93, 13.27, 15.24], [-2.93, 8.45, 15.68], [-0.0, 10.84, 15.68], [1.46, 9.64, 16.96], [4.39, 9.64, 16.96], [2.93, 10.84, 18.25], [0.0, 18.09, 18.25], [-0.0, 13.27, 18.69], [-2.93, 6.02, 18.69], [-1.46, 4.82, 19.96], [1.46, 14.46, 19.95], [-0.0, 15.65, 21.24], [2.92, 13.28, 21.26], [-2.7, 8.46, 21.83], [0.01, 11.15, 21.99], [1.5, 9.86, 23.15], [4.41, 9.56, 22.9], [3.18, 10.98, 24.24], [0.01, 17.85, 24.04], [3.95, 8.87, 43.79], [3.95, 11.08, 43.17], [0.05, 0.1, 41.31], [3.94, 8.7, 40.09], [3.95, 10.82, 38.87], [-5.8, 9.67, 37.0], [3.95, 8.66, 36.39], [-5.8, 9.7, 34.52], [3.95, 8.69, 33.91], [3.94, 10.77, 32.04], [1.99, 9.65, 30.8], [3.95, 8.61, 29.61], [3.91, 10.54, 27.72], [1.98, 9.48, 27.22], [0.05, 2.44, 43.79], [0.05, 4.66, 43.17], [2.0, 3.31, 41.31], [0.04, 2.27, 40.09], [0.05, 4.39, 38.87], [-3.85, 12.89, 37.0], [0.05, 2.23, 36.39], [-3.85, 12.92, 34.52], [0.05, 2.26, 33.91], [0.04, 4.34, 32.04], [-1.91, 3.23, 30.82], [0.04, 2.22, 29.63], [0.03, 4.09, 27.78], [3.92, 12.76, 27.16], [2.0, 5.66, 43.79], [2.0, 7.87, 43.17], [3.95, 6.53, 41.31], [1.99, 5.48, 40.09], [2.0, 7.6, 38.87], [-1.9, 16.1, 37.0], [2.0, 5.45, 36.39], [-1.9, 16.13, 34.52], [2.0, 5.48, 33.91], [1.99, 7.55, 32.04], [0.04, 6.45, 30.83], [2.02, 5.43, 29.61], [1.98, 7.28, 27.77], [0.03, 6.28, 27.16], [0.05, 15.3, 43.79], [0.05, 17.51, 43.17], [-3.85, 6.53, 41.31], [0.04, 15.12, 40.09], [0.05, 17.24, 38.87], [-3.85, 6.46, 37.0], [0.05, 15.09, 36.39], [-3.85, 6.49, 34.52], [0.05, 15.12, 33.91], [0.04, 17.19, 32.04], [-1.91, 16.09, 30.82], [0.05, 15.05, 29.56], [0.03, 16.96, 27.68], [-1.92, 15.94, 27.1], [-3.85, 8.87, 43.79], [-3.85, 11.08, 43.17], [-1.9, 9.74, 41.31], [-3.86, 8.7, 40.09], [-3.85, 10.82, 38.87], [-1.9, 9.67, 37.0], [-3.85, 8.66, 36.39], [-1.9, 9.7, 34.52], [-3.85, 8.69, 33.91], [-3.86, 10.77, 32.04], [-5.81, 9.66, 30.78], [-3.85, 8.62, 29.62], [-3.86, 10.54, 27.72], [0.03, 19.19, 27.19], [-1.9, 12.09, 43.79], [-1.9, 14.3, 43.17], [0.05, 12.95, 41.31], [-1.91, 11.91, 40.09], [-1.9, 14.03, 38.87], [0.05, 12.89, 37.0], [-1.9, 11.87, 36.39], [0.05, 12.92, 34.52], [-1.9, 11.91, 33.91], [-1.91, 13.98, 32.04], [-3.86, 12.87, 30.82], [-1.88, 11.85, 29.6], [-1.9, 13.74, 27.75], [-3.86, 12.76, 27.17], [2.0, 12.09, 43.79], [2.0, 14.3, 43.17], [-1.9, 3.31, 41.31], [1.99, 11.91, 40.09], [2.0, 14.03, 38.87], [-1.9, 3.24, 37.0], [2.0, 11.87, 36.39], [-1.9, 3.27, 34.52], [2.0, 11.91, 33.91], [1.99, 13.98, 32.04], [0.04, 12.86, 30.83], [1.97, 11.84, 29.59], [1.95, 13.75, 27.75], [0.03, 12.72, 27.08], [-1.9, 5.66, 43.79], [-1.9, 7.87, 43.17], [0.05, 6.53, 41.31], [-1.91, 5.48, 40.09], [-1.9, 7.6, 38.87], [0.05, 6.46, 37.0], [-1.9, 5.45, 36.39], [0.05, 6.49, 34.52], [-1.9, 5.48, 33.91], [-1.91, 7.55, 32.04], [-3.87, 6.45, 30.81], [-1.92, 5.43, 29.61], [-1.93, 7.28, 27.77], [1.98, 15.94, 27.1], [0.05, 8.87, 43.79], [0.05, 11.08, 43.17], [2.0, 9.74, 41.31], [0.04, 8.7, 40.09], [0.05, 10.82, 38.87], [2.0, 9.67, 37.0], [0.05, 8.66, 36.39], [2.0, 9.7, 34.52], [0.05, 8.69, 33.91], [0.04, 10.77, 32.04], [-1.92, 9.65, 30.8], [0.05, 8.62, 29.63], [0.03, 10.52, 27.72], [-1.92, 9.49, 27.23]], "relaxed_positions_A": [[0.01, 13.26, 6.61], [2.93, 6.03, 6.63], [-1.45, 14.46, 7.88], [1.47, 4.81, 7.88], [0.01, 15.67, 9.14], [-2.91, 13.22, 9.13], [2.92, 8.45, 9.68], [-0.0, 10.83, 9.68], [-4.39, 9.64, 10.96], [-1.46, 9.64, 10.96], [-2.93, 10.84, 12.24], [0.0, 8.45, 12.24], [0.0, 3.62, 12.68], [2.93, 6.02, 12.68], [-1.46, 14.46, 13.96], [1.46, 4.82, 13.96], [0.0, 6.02, 15.24], [-2.93, 13.27, 15.24], [2.93, 8.45, 15.68], [0.0, 1.2, 15.68], [-4.39, 9.64, 16.96], [-1.46, 9.64, 16.96], [-2.93, 10.84, 18.25], [0.0, 8.45, 18.25], [0.0, 3.62, 18.69], [2.93, 6.02, 18.69], [-1.46, 14.46, 19.96], [1.46, 4.82, 19.97], [0.0, 6.0, 21.27], [-2.92, 13.28, 21.26], [2.75, 8.49, 21.88], [0.02, 1.1, 21.62], [-4.38, 9.61, 22.96], [-1.46, 9.87, 23.21], [-3.13, 11.01, 24.28], [0.02, 8.85, 24.63], [0.01, 3.61, 6.61], [-2.92, 6.03, 6.63], [-1.45, 4.81, 7.88], [1.47, 14.45, 7.88], [0.01, 6.03, 9.14], [2.94, 13.22, 9.13], [-2.93, 8.45, 9.68], [-0.0, 1.19, 9.68], [1.46, 9.64, 10.96], [4.39, 9.64, 10.96], [2.93, 10.84, 12.24], [0.0, 18.09, 12.24], [0.0, 13.27, 12.68], [-2.93, 6.02, 12.68], [-1.46, 4.82, 13.96], [1.46, 14.46, 13.96], [0.0, 15.66, 15.24], [2.93, 13.27, 15.24], [-2.93, 8.45, 15.68], [0.0, 10.84, 15.68], [1.46, 9.64, 16.96], [4.39, 9.64, 16.96], [2.93, 10.84, 18.25], [0.0, 18.09, 18.25], [0.0, 13.27, 18.69], [-2.93, 6.02, 18.69], [-1.46, 4.82, 19.97], [1.46, 14.46, 19.96], [0.0, 15.65, 21.24], [2.93, 13.28, 21.26], [-2.72, 8.48, 21.88], [0.01, 11.14, 22.0], [1.49, 9.87, 23.2], [4.41, 9.61, 22.96], [3.16, 11.01, 24.27], [0.01, 17.91, 24.09], [3.94, 8.81, 43.76], [3.94, 11.02, 43.14], [0.04, 0.04, 41.28], [3.94, 8.63, 40.07], [3.94, 10.75, 38.84], [-5.81, 9.61, 36.97], [3.94, 8.6, 36.37], [-5.81, 9.64, 34.49], [3.94, 8.63, 33.89], [3.93, 10.71, 32.02], [1.98, 9.63, 30.78], [3.94, 8.56, 29.59], [3.92, 10.56, 27.72], [1.99, 9.5, 27.21], [0.04, 2.38, 43.76], [0.04, 4.59, 43.14], [1.99, 3.25, 41.28], [0.03, 2.21, 40.07], [0.04, 4.33, 38.84], [-3.86, 12.82, 36.97], [0.04, 2.17, 36.37], [-3.86, 12.85, 34.49], [0.04, 2.2, 33.89], [0.03, 4.28, 32.02], [-1.92, 3.2, 30.79], [0.04, 2.17, 29.59], [0.03, 4.12, 27.73], [3.92, 12.77, 27.14], [1.99, 5.6, 43.76], [1.99, 7.81, 43.14], [3.94, 6.46, 41.28], [1.98, 5.42, 40.07], [1.99, 7.54, 38.84], [-1.91, 16.04, 36.97], [1.99, 5.39, 36.37], [-1.91, 16.07, 34.49], [1.99, 5.42, 33.89], [1.98, 7.49, 32.02], [0.03, 6.42, 30.8], [2.0, 5.37, 29.59], [1.99, 7.3, 27.76], [0.03, 6.32, 27.17], [0.04, 15.24, 43.76], [0.04, 17.45, 43.14], [-3.86, 6.46, 41.28], [0.03, 15.06, 40.07], [0.04, 17.18, 38.84], [-3.86, 6.4, 36.97], [0.04, 15.03, 36.37], [-3.86, 6.43, 34.49], [0.04, 15.06, 33.89], [0.03, 17.13, 32.02], [-1.91, 16.06, 30.8], [0.03, 14.99, 29.55], [0.03, 16.99, 27.7], [-1.91, 15.97, 27.11], [-3.86, 8.81, 43.76], [-3.86, 11.02, 43.14], [-1.91, 9.68, 41.28], [-3.87, 8.63, 40.07], [-3.86, 10.75, 38.84], [-1.91, 9.61, 36.97], [-3.86, 8.6, 36.37], [-1.91, 9.64, 34.49], [-3.86, 8.63, 33.89], [-3.87, 10.71, 32.02], [-5.82, 9.63, 30.78], [-3.87, 8.56, 29.59], [-3.86, 10.56, 27.72], [0.03, 19.22, 27.19], [-1.91, 12.02, 43.76], [-1.91, 14.24, 43.14], [0.04, 12.89, 41.28], [-1.92, 11.85, 40.07], [-1.91, 13.97, 38.84], [0.04, 12.82, 36.97], [-1.91, 11.81, 36.37], [0.04, 12.85, 34.49], [-1.91, 11.84, 33.89], [-1.92, 13.92, 32.02], [-3.86, 12.84, 30.79], [-1.9, 11.8, 29.57], [-1.9, 13.76, 27.71], [-3.86, 12.77, 27.14], [1.99, 12.02, 43.76], [1.99, 14.24, 43.14], [-1.91, 3.25, 41.28], [1.98, 11.85, 40.07], [1.99, 13.97, 38.84], [-1.91, 3.18, 36.97], [1.99, 11.81, 36.37], [-1.91, 3.21, 34.49], [1.99, 11.84, 33.89], [1.98, 13.92, 32.02], [0.03, 12.84, 30.79], [1.98, 11.8, 29.57], [1.96, 13.76, 27.7], [0.03, 12.72, 27.07], [-1.91, 5.6, 43.76], [-1.91, 7.81, 43.14], [0.04, 6.46, 41.28], [-1.92, 5.42, 40.07], [-1.91, 7.54, 38.84], [0.04, 6.4, 36.97], [-1.91, 5.39, 36.37], [0.04, 6.43, 34.49], [-1.91, 5.42, 33.89], [-1.92, 7.49, 32.02], [-3.87, 6.42, 30.8], [-1.93, 5.37, 29.59], [-1.93, 7.3, 27.76], [1.97, 15.97, 27.11], [0.04, 8.81, 43.76], [0.04, 11.02, 43.14], [1.99, 9.68, 41.28], [0.03, 8.63, 40.07], [0.04, 10.75, 38.84], [1.99, 9.61, 36.97], [0.04, 8.6, 36.37], [1.99, 9.64, 34.49], [0.04, 8.63, 33.89], [0.03, 10.71, 32.02], [-1.91, 9.63, 30.78], [0.04, 8.57, 29.6], [0.03, 10.53, 27.7], [-1.93, 9.5, 27.22]], "largest_force_eV_per_A": 0.027}, "run_times": ["structure search with the learned potential PET-MAD and D3 (198 atoms): 276 s on 16 vCPUs (AMD EPYC).", "r²SCAN+rVV10 potentials and edges of a bulk crystal in our DFT code, 2 runs (6 to 7 atoms): 6 s each on 16 vCPUs (AMD EPYC).", "HSE06 band edges of a bulk crystal in our DFT code, 2 runs (6 to 7 atoms): 7 to 11 s each on 16 vCPUs (AMD EPYC).", "r²SCAN+rVV10 relaxation of a slab in our DFT code, 3 runs (72 to 198 atoms): 58 to 2,193 s each on 16 vCPUs (Intel Xeon).", "r²SCAN+rVV10 single point of a slab in our DFT code, 3 runs (72 to 198 atoms): 71 to 531 s each on 16 vCPUs (Intel Xeon)."]}